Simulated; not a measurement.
{"formula": "CaGd2B10O19", "space_group": "C2", "property": "effective masses", "method": {"name": "r²SCAN without spin–orbit coupling or phonons, as the bare bands' conductivity masses, averaged over each edge's carriers at 300 K", "program": "The DFT code and BoltzTraP2 26.3.1"}, "notes": ["A carrier's mass is the harmonic mean over directions.", "The distance to the next band is the least at one k-point, among the states within 0.1 eV of the edge.", "A density-of-states mass is that of one band with both spins which would hold as many carriers.", "Spin–orbit coupling on its heavy atoms can change the masses markedly.", "The moments are held in their order, which a real crystal may have lost at 300 K. Another order, even of nearly the same energy, can halve or double a heavy mass.", "Values are capped at 50 mₑ. A heavier mass is only rough, and the interpolation's noise can make it far too light.", "Coordinates of k are in the reciprocal axes of the conventional cell.", "The remaining notes are on the crystal's structure and ground state.", "The gap in r²SCAN is typically 20 to 30% too narrow, by our tests.", "r²SCAN can choose the wrong magnetic order, or give one to a crystal that really has none."], "caution": "Some of these results are doubtful; see the notes after them.", "values": {"electron_mass_mₑ": "over 50", "electron_masses_by_direction_mₑ": {"along b": "over 50", "along a": "over 50", "along c": "over 50"}, "electron_density_of_states_mass_mₑ": 48, "effective_density_of_conduction_states_at_300_K_per_cm3": 8.3e+21, "conduction_bottom_at": "zone-boundary point k = (0, 0, 0.5)", "distance_to_the_next_conduction_band_of_its_spin_eV": 0.0, "distance_to_the_conduction_bottom_of_the_other_spin_eV": 2.1, "hole_mass_mₑ": 26, "hole_masses_by_direction_mₑ": {"at 21° from [101]": 13, "along b": 40, "at 10° from [10−1]": "over 50"}, "hole_density_of_states_mass_mₑ": 11, "effective_density_of_valence_states_at_300_K_per_cm3": 9.4e+20, "valence_top_at": "near k = (0.33, 0, 0.33)", "distance_to_the_next_valence_band_of_its_spin_eV": 0.01, "distance_to_the_valence_top_of_the_other_spin_eV": 0.06}, "structure": {"cell": {"a": 10.861, "b": 6.496, "c": 8.965, "beta": 91.96}, "sites": [["Ca", "2a", 0, 0.0066, 0], ["Gd", "4c", 0.1578, 0.1796, 0.643], ["B", "4c", 0.0433, 0.5103, 0.343], ["B", "4c", 0.0731, 0.8805, 0.3751], ["B", "4c", 0.1104, 0.7491, 0.7715], ["B", "4c", 0.1776, 0.203, 0.296], ["B", "4c", 0.2325, 0.2111, 0.026], ["O", "2b", 0, 0.9539, 0.5], ["O", "4c", 0.0097, 0.898, 0.7557], ["O", "4c", 0.0744, 0.3089, 0.3751], ["O", "4c", 0.0698, 0.5406, 0.7195], ["O", "4c", 0.1199, 0.6655, 0.3878], ["O", "4c", 0.1464, 0.1911, 0.1372], ["O", "4c", 0.1459, 0.7409, 0.9308], ["O", "4c", 0.1857, 0.0018, 0.3697], ["O", "4c", 0.1904, 0.1914, 0.8843], ["O", "4c", 0.211, 0.8217, 0.6809]], "relaxed_in": "r²SCAN", "starting_structure": "a guess, made by putting other elements into another crystal's structure, and relaxing or resizing it with learned potentials"}, "ground_state": {"method": "r²SCAN", "program": "dft", "energy_above_hull_meV_per_atom": 0, "magnetic_order": "ferromagnetic", "kind_of_order_is_decided_in_this_method": false}, "notes_on_the_results": {"notes": ["Electrons, whose edge lies at the zone-boundary point k = (0, 0, 0.5): 2700 mₑ along b, 3300 along a and 30000 along c, with a harmonic mean of 4300. Their density-of-states mass, that of one band with both spins which would hold as many carriers as all their valleys do, is 48.0 mₑ. At the edge's own wavevector, the next band of its spin lies 0.01 eV higher. Among the states within 0.1 eV of the edge, that vertical distance falls to zero. The other spin's edge lies about 2.10 eV higher.", "Holes, whose edge lies at a point near k = (0.33, 0, 0.33): 13.4 mₑ at 21° from [101], 40.5 along b and 71 at 10° from [10−1], with a harmonic mean of 26.4. Their density-of-states mass, that of one band with both spins which would hold as many carriers as all their valleys do, is 11.2 mₑ. At the edge's own wavevector, the next band of its spin lies 0.11 eV lower. Among the states within 0.1 eV of the edge, that vertical distance falls to about 0.01 eV. The other spin's edge lies about 0.06 eV lower.", "HSE06 puts the conduction bottom at zone-boundary point k = (1, 0, 0), so the electrons' masses may differ from these.", "HSE06 puts the valence top at Γ, so the holes' masses may differ from these.", "The gap of these bands, 4.29 eV, is well under HSE06's, 7.27, so their edges may be other states than the real ones, or have other shapes.", "The conduction bottom is probably gadolinium's empty 4f level, as it chiefly was in 161 of the 162 similar crystals with such heavy electrons whose edges we analysed. The electrons' masses then depend strongly on where that level falls, and in one repeat a second code's was nearly three times as heavy.", "The remaining notes are on the crystal's structure and ground state.", "The magnetic order is undecided, since the lowest states are too close to rank with confidence."], "on_the_method": {"known_error": "We have no test on magnets or on bands as narrow as its electrons' and holes', whose masses depend strongly on the functional, and whose real carriers often hop as small polarons."}}, "run_times": {"this_property": ["r²SCAN single point with band energies, 6 runs (32 atoms, 144 k-points, spin-polarised): from 50 s (bands at 2 k-points) to 3.6 min (bands at 320 k-points) on 16 vCPUs (Intel Xeon), summing to 13 min.", "BoltzTraP2, band interpolation and Boltzmann transport (32 atoms, 24 bands, 209 irreducible k-points): 12 s on 4 vCPUs (AMD EPYC).", "Together these used 3.5 vCPU-hours."]}}